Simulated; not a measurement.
{"subject": "a clean grain boundary", "material": "MoP (WC type)", "boundary": "Σ19 (32-50) twin boundary", "method": "Plane-wave PAW DFT in our DFT code, at 0 K, without vibrations or spin–orbit coupling. The cell is a periodic bicrystal of 76 atoms, with two equivalent boundaries about 12 Å apart. r²SCAN relaxed its atoms (to 0.01 eV/Å, from a shaken start in place of the program's test for saddles) and its third vector, with the other two held at r²SCAN's bulk lattice. The boundary's energy is the bicrystal's excess over the perfect crystal, on the same k-points in the plane. The work of separation is the energy to part one boundary into two faces in the same repeat, so it has no plastic work and no larger reconstruction. The faces are as the cut leaves them, and may keep part of the boundary. r²SCAN relaxed the faces on a coarser mesh, and their energy is on the bicrystal's. The values in PBEsol and RPBE are single points on r²SCAN's structures, scaled evenly to each method's own bulk volume. The bicrystal's mesh has 80 k-points, a Gaussian smearing of 0.15 eV is extrapolated to none, and the smooth cutoff's middle is 450 eV in r²SCAN, 450 eV in PBEsol and 450 eV in RPBE. The search for lower electronic states was on for these energies.", "search": "Potentials only proposed the structures. 4,503 trials, many with annealing, varied the grains' slide and the boundary's number of atoms, in repeats of up to 2 coincidence cells, at the crystal's own composition. Most ran on the learned potential NEP89, and the learned potential PET-MAD ranked the best. The first two searches, which were independent, ended on the same energy. r²SCAN relaxed 4 candidates, and this is the lowest that ended soundly, or the simplest within 0.003 J/m² plus 0.7% of it. The cut is the weakest that the potential found among 73 flat and wavy ones.", "lab_check": "Our energies of conducting compounds' boundaries have no lab check, as we found no usable measurement.", "our_tests": "These are of samples from all our crystals. Of 62 boundaries searched again, about three times as long and from other seeds, 4 fell by 3 to 5% in energy and no other by over 1%. In 30, grains 1.7 times as thick changed the energy by 1.3% on average (at most 6.5%), and the excess volume by 0.03 Å (10% of its mean). Relaxing 13 again, with no symmetry and the program's own tolerances and test for saddles, left 12 within 0.5%, while one grain of the other transformed. On six, VASP's r²SCAN was within 3% of our DFT code's in the work of separation, and in the energy within 4%, or 0.003 J/m² for a twin of 0.02.", "doubts": ["Its work of separation is an upper bound, as a larger repeat or a further search may find a weaker cut."], "geometry": {"relation": "The upper grain is the lower one turned by 180° about the boundary's normal.", "disorientation_deg": 46.8, "lower_grain's_directions": {"x": "[0001]", "y": "[7-810]"}, "r²SCAN_lattice_constants_A": [3.235, 3.235, 3.181], "in_series": ["twins by 180° on planes through [0001], at 13.2° (twice the plane's angle to (11-20))", "twins by 180° about the boundary's normal"]}, "boundary_energy_J_m2": {"r²SCAN": 1.256, "PBEsol": 1.162, "RPBE": 1.092}, "work_of_separation_J_m2": {"r²SCAN": 3.69, "PBEsol": 4.18, "RPBE": 3.12}, "agreement": "The methods agree on the sign of the boundary's energy, and span 13% of r²SCAN's value. The methods agree on the sign of the work of separation, and span 29% of r²SCAN's value.", "r²SCAN_plain_faces": {"about": "r²SCAN relaxed the perfect crystal's slab, 14 Å thick or more and in its smallest repeat, at the flat cut on this plane that the potential found weakest. Where the grains' planes differ, it's the mean of their two slabs. The work to those faces is the work of that cleaving less the boundary's energy.", "work_of_cleaving_the_perfect_crystal_J_m2": 5.07, "work_of_separation_to_those_faces_J_m2": 3.82}, "r²SCAN_form": {"about": "A bond joins unlike atoms within 3.07 Å, so any between like atoms go uncounted. An atom is disturbed if its nearest shells, of twelve or more atoms, lie, as a root mean square, over a tenth of the shortest bond from their places in either grain. A hole's radius is the distance from its middle to the nearest nucleus. Counts are for one boundary.", "excess_volume_A3_per_A2": 0.05, "repeat_in_coincidence_cells": 1, "repeat's_area_A2": 44.9, "the_boundary's_plane_is": "no mirror or glide plane", "disturbed_atoms_per_nm2": 44.6, "net_bonds_missing_per_nm2": 6.7, "bonds_cut_in_separation_per_nm2": 20.1, "shortest_distances_A": {"bicrystal": {"Mo–Mo": 2.89, "Mo–P": 2.32, "P–P": 2.66}, "bulk": {"Mo–Mo": 3.18, "Mo–P": 2.45, "P–P": 3.18}}, "roomiest_hole's_radius_A": {"bicrystal": 2.11, "bulk": 2.03}}, "r²SCAN_sites": {"about": "The 12 most disturbed of the boundary's unlike sites, and then the bulk's.", "columns": ["element", "height_over_the_boundary_A", "in_each_repeat", "bonds", "shortest_bond_A", "mean_bond_A", "voronoi_volume_A3", "bader_charge_e"], "rows": [["Mo", -0.34, 1, 5, 2.35, 2.43, 15.4, 0.7], ["Mo", -0.02, 1, 5, 2.39, 2.5, 14.6, 0.66], ["P", -0.28, 1, 5, 2.5, 2.51, 14.1, -0.57], ["P", 0.39, 1, 5, 2.32, 2.43, 15.5, -0.72], ["P", 1.43, 1, 5, 2.53, 2.57, 15.9, -0.62], ["P", -0.77, 1, 5, 2.5, 2.51, 14.4, -0.59], ["Mo", 2.37, 1, 5, 2.32, 2.39, 14.2, 0.73], ["Mo", -1.66, 1, 4, 2.41, 2.43, 15.9, 0.59], ["P", -2.33, 1, 5, 2.41, 2.43, 14.1, -0.65], ["Mo", 0.99, 1, 5, 2.41, 2.52, 14.9, 0.6], ["Mo", 1.41, 1, 7, 2.47, 2.51, 14.3, 0.89], ["Mo", -0.99, 1, 7, 2.43, 2.51, 14.1, 0.89], ["Mo", "bulk", null, 6, 2.45, 2.45, 14.4, 0.81], ["P", "bulk", null, 6, 2.45, 2.45, 14.4, -0.81]]}, "r²SCAN_other_forms": [{"repeat_in_coincidence_cells": 1, "boundary_energy_J_m2": 1.357, "excess_volume_A3_per_A2": 0.28}, {"repeat_in_coincidence_cells": 1, "boundary_energy_J_m2": 1.577, "excess_volume_A3_per_A2": 0.08}], "r²SCAN_structure": {"about": "The relaxed bicrystal, in Cartesian Å. One boundary lies at z = 12.26, and the other at about 0.", "cell": [[3.181, 0.0, 0.0], [0.0, 14.102, 0.0], [0.0, 0.0, 24.529]], "atoms": ["P 2.39 3.31 0.39", "Mo 2.39 7.37 0.99", "P 0.80 9.19 1.13", "Mo 2.39 12.99 1.41", "P 0.80 0.88 1.43", "Mo 2.39 4.53 2.37", "P 0.80 6.32 2.47", "Mo 2.39 10.01 2.81", "P 0.80 11.89 2.96", "Mo 2.39 1.47 3.30", "P 0.80 3.28 3.68", "Mo 2.39 7.10 4.17", "P 0.80 8.95 4.33", "Mo 2.39 12.62 4.68", "P 0.80 0.37 4.84", "Mo 2.39 4.08 5.37", "P 0.80 5.95 5.65", "Mo 2.39 9.69 6.03", "P 0.80 11.53 6.23", "Mo 2.39 1.11 6.59", "P 0.80 2.96 6.83", "Mo 2.39 6.71 7.37", "P 0.80 8.58 7.53", "Mo 2.39 12.25 7.96", "P 0.80 14.09 8.09", "Mo 2.39 3.75 8.50", "P 0.80 5.59 8.89", "Mo 2.39 9.31 9.24", "P 0.80 11.18 9.52", "Mo 2.39 0.76 9.80", "P 0.80 2.64 9.94", "Mo 2.39 6.28 10.61", "P 0.80 8.09 10.67", "Mo 2.39 12.00 11.27", "P 0.80 13.92 11.49", "Mo 0.80 3.99 11.93", "P 2.39 2.05 11.98", "Mo 2.39 8.92 12.24", "P 0.80 10.79 12.66", "Mo 0.80 6.73 13.25", "P 2.39 4.91 13.40", "Mo 0.80 1.11 13.67", "P 2.39 13.22 13.69", "Mo 0.80 9.57 14.63", "P 2.39 7.78 14.74", "Mo 0.80 4.09 15.07", "P 2.39 2.21 15.22", "Mo 0.80 12.64 15.57", "P 2.39 10.82 15.94", "Mo 0.80 7.00 16.43", "P 2.39 5.16 16.60", "Mo 0.80 1.48 16.95", "P 2.39 13.73 17.10", "Mo 0.80 10.02 17.64", "P 2.39 8.15 17.91", "Mo 0.80 4.41 18.29", "P 2.39 2.57 18.49", "Mo 0.80 12.99 18.85", "P 2.39 11.14 19.10", "Mo 0.80 7.39 19.63", "P 2.39 5.53 19.79", "Mo 0.80 1.85 20.22", "P 2.39 0.01 20.35", "Mo 0.80 10.35 20.76", "P 2.39 8.51 21.15", "Mo 0.80 4.79 21.50", "P 2.39 2.92 21.78", "Mo 0.80 13.34 22.07", "P 2.39 11.46 22.20", "Mo 0.80 7.82 22.87", "P 2.39 6.01 22.93", "Mo 0.80 2.10 23.54", "P 2.39 0.18 23.76", "Mo 2.39 10.11 24.19", "P 0.80 12.05 24.25", "Mo 0.80 5.18 24.50"]}, "notes_on_the_results": {"doubts": ["In r²SCAN and RPBE the cleaved cell is spin-polarised."]}, "run_times": ["search for the boundary's low forms, on the learned potential NEP89 (in LAMMPS) and the learned potential PET-MAD, 4 runs: 824 to 1,103 s each on 16 vCPUs (AMD EPYC).", "r²SCAN relaxation of the bulk, in our DFT code (2 atoms): 25 s on 16 vCPUs (AMD EPYC).", "r²SCAN relaxation of one form of the boundary, with single points of it and of the perfect crystal, in our DFT code, 3 runs (72 to 76 atoms): 192 to 622 s each on 16 vCPUs (AMD EPYC, Intel Xeon Platinum 8488C).", "r²SCAN relaxation of one form of the boundary, with single points of it and of the perfect crystal, in our DFT code (148 atoms): 417 s on 32 vCPUs (AMD EPYC).", "r²SCAN single points of the bicrystal and the perfect crystal, in our DFT code (76 atoms): 448 s on 16 vCPUs (AMD EPYC).", "search for the weakest cut, on the learned potential PET-MAD (76 atoms): 142 s on 16 vCPUs (AMD EPYC).", "r²SCAN relaxation and single point of the cleaved cell, in our DFT code (76 atoms): 3,836 s on 16 vCPUs (AMD EPYC).", "PBEsol relaxation of the bulk, in our DFT code (2 atoms): 21 s on 16 vCPUs (AMD EPYC).", "PBEsol single points of the bicrystal and the perfect crystal, in our DFT code (76 atoms): 20 s on one H100.", "PBEsol single point of the cleaved cell, in our DFT code (76 atoms): 35 s on one H100.", "RPBE relaxation of the bulk, in our DFT code (2 atoms): 25 s on 16 vCPUs (AMD EPYC).", "RPBE single points of the bicrystal and the perfect crystal, in our DFT code (76 atoms): 39 s on one H100.", "RPBE single point of the cleaved cell, in our DFT code (76 atoms): 42 s on one H100.", "r²SCAN single points of the bicrystal and the perfect crystal, in our DFT code, 2 runs (72 to 76 atoms): 46 to 48 s each on one H100.", "search for the perfect crystal's weakest flat cut, on the learned potential PET-MAD (44 atoms): 17 s on 8 vCPUs (Intel Xeon).", "r²SCAN relaxation and single point of the cleaved cell, in our DFT code (44 atoms): 115 s on one H100."]}